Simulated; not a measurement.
{"material": "R3m MoS₂(0001) on F-43m CdS(111)A", "family": "junctions of semiconductors and insulators", "design": {"substrate": "CdS F-43m", "film": "MoS2 R3m", "fit": 1}, "method": "One abrupt interface between two stoichiometric slabs in vacuum, at 0 K, with the film strained to the substrate. Indices are on the axes of each space group's standard setting. Each crystal was relaxed beforehand in r²SCAN+rVV10 in VASP. The learned potential PET-MAD ranked its faces and endings, and with D3 chose the arrangement, and but for magnetic metals and some other magnets set the film's thinning and inner displacements and each slab's far face, which DFT holds as they are. r²SCAN+rVV10 in our DFT code (PAW, 480 eV, dipole correction) relaxed up to 6 Å on each side of the interface, and the same atoms of each slab alone, for up to three pairs of endings. The values are those of the pair with the highest work of separation less the cost of its two cuts, which is the potential's less what the bare slabs gain in DFT. Band edges are those of the unstrained bulk crystals in HSE06, plus any spin–orbit shift from r²SCAN in VASP, lined up by the atoms' potentials in each slab's middle, and followed to the interface along any field there.", "check_against_measurements": {"summary": "The valence offsets were compared with published measurements on 103 pairs, whatever face was measured, and the conduction offsets on 40, many of them derived from measured gaps. They were 0.91 and 0.93 eV off (root mean square). Half of the valence offsets were within 0.38 eV, but 19 missed by over 1 eV, and the worst by 3.9 eV. Sorted afterwards, those with a face that is said to be made neutral by a partly filled plane, or with a warning of a field, did no better than predicting no change, and those with a gap of over 6 eV were about 1.2 eV off. The work and the dipole are unchecked. About a fifth of the library was added after this comparison: most of its magnets, ordered alloys and semimetals, every crystal of over 24 atoms, and those with Pr, Nd or a noble gas.", "properties": {"valence offset": {"bar": "missed, with a mean error in a change of 0.92 eV, against a bar of 0.35 and 1.76 for predicting no change", "least_change_taken_as_resolved": "0.95 eV"}, "conduction offset": {"bar": "missed, with a mean error in a change of 0.70 eV, against a bar of 0.35 and 1.42 for predicting no change", "least_change_taken_as_resolved": "0.95 eV"}}}, "known_limit": "Our DFT code often warns that a k-mesh, which is shifted off Γ, lacks the crystal's symmetry. For 107 bulk crystals with that warning, the HSE06 gaps were within 0.1 eV of VASP's. Its effect on the slabs is untested.", "warnings": ["Nothing tests how far the two crystals would react in time, or whether this interface could be grown. Other faces, endings or oxygen contents can give very different values."], "caution": "Some of these results are doubtful; see the notes after them.", "substrate": {"formula": "CdS", "space_group": "F-43m", "lattice_lengths_A": [5.862, 5.862, 5.862], "face": "(111)A", "cells_in_the_ending": 4, "outer_planes_before_relaxing": "Cd₃, S₄ at 0.8 Å", "on_the_relaxed_bare_face": "each element's outermost atom lies at a depth of 0.0 Å for Cd and 0.1 Å for S", "hse06_gap_eV": 2.11, "r2scan_rvv10_gap_without_spin_orbit_coupling_eV": 1.5, "spin_orbit_coupling_included": true, "bare_ionisation_energy_eV": 5.9, "bare_electron_affinity_eV": 3.79}, "film": {"formula": "MoS2", "space_group": "R3m", "lattice_lengths_A": [3.178, 3.178, 18.608], "face": "(0001)", "cells_in_the_ending": 1, "outer_planes_before_relaxing": "S, Mo at 1.6 Å", "on_the_relaxed_bare_face": "each element's outermost atom lies at a depth of 0.0 Å for S and 1.6 Å for Mo", "note": "The lattice lengths are the unstrained crystal's, and the bare levels the strained film's.", "hse06_gap_eV": 1.41, "r2scan_rvv10_gap_without_spin_orbit_coupling_eV": 1.02, "spin_orbit_coupling_included": true, "bare_ionisation_energy_eV": 5.67, "bare_electron_affinity_eV": 4.26}, "fit": "7 cells of MoS₂(0001) on 4 of CdS(111)A, with [1-540] along [10-1], in 59.5 Å² and 140 atoms; the film is strained by −1.4% and −1.4% in the plane and +1.0% along its normal", "values": {"valence_offset_eV": 0.07, "conduction_offset_eV": -0.63, "work_of_separation_J_per_m2": 0.36, "shortest_distance_across_A": 3.18, "interface_dipole_eV": -0.16, "alignment": "between types I and II, as the two valence edges are nearly level"}, "standard_errors": {}, "definitions": {"valence_offset_eV": "The film's valence edge less the substrate's.", "conduction_offset_eV": "The film's conduction edge less the substrate's.", "work_of_separation_J_per_m2": "The energy to part the interface into two relaxed slabs, with the film still strained.", "shortest_distance_across_A": "The shortest distance between an atom of the substrate and one of the film.", "interface_dipole_eV": "How far joining raises the film's levels against the substrate's, from where a common vacuum level puts them."}, "search": ["the learned potential PET-MAD, with D3's dispersion, relaxed 32 placings of 2 pairs of endings, and has a work of separation of 0.39 J/m² for this one", "CdS(111)A is made neutral by a partly filled outer plane, and ends, before relaxing and in 4 cells of its face, in Cd₃, S₄ at 0.8 Å", "MoS₂ ends, before relaxing and in one cell of its face, in S, Mo at 1.6 Å"], "other_endings": ["in the same DFT with CdS ending in S, Cd₄ at 2.5 Å, which ranks 0.31 J/m² behind: valence offset +1.24 eV, conduction offset +0.54 eV, dipole +0.27 eV and work of separation 0.16 J/m², with a bare ionisation energy of 6.64 eV for CdS and S–S nearest across (its joined cell's furthest atom, of S, moved 2.55 Å; less sure, for a rearranged joined cell and a rearranged bare slab)"], "bonding": "shortest distance across 3.18 Å (S–Cd, the film's atom first); contacts within 1.17 times their covalent radii and 0.7 Å of both atoms' shortest: none", "structure": {"cell_A": [[8.29, 0.0, 0.0], [-4.145, 7.179, 0.0], [0.0, 0.0, 60.48]], "symbols": "Cd S S S S Cd Cd Cd Cd S S S S Cd Cd Cd Cd S S S S Cd Cd Cd Cd S S S S Cd Cd Cd Cd S S S S Cd Cd Cd Cd S S S S Cd Cd Cd Cd S S S S Cd Cd Cd S Mo S S Mo S S Mo S S Mo S S Mo S S Mo S S Mo S S Mo S S Mo S S Mo S S Mo S S Mo S S Mo S S Mo S S Mo S S Mo S S Mo S S Mo S S Mo S S Mo S S Mo S S Mo S S Mo S S Mo S S Mo S S Mo S S Mo S S Mo S", "substrate_atoms": 56, "positions_from_the_learned_potential_A": [[2.06, 1.18, 7.07], [2.07, 5.98, 7.89], [4.05, 2.34, 8.04], [-2.07, 6.07, 8.06], [0.08, 2.34, 8.06], [3.98, 7.07, 9.0], [6.21, 3.57, 8.69], [0.17, 7.08, 9.0], [2.07, 3.78, 8.99], [4.14, 7.18, 11.51], [6.22, 3.59, 11.3], [0.0, 7.18, 11.5], [2.07, 3.6, 11.5], [2.07, 1.2, 12.28], [-0.0, 4.79, 12.28], [6.22, 1.2, 12.28], [4.15, 4.79, 12.28], [2.07, 1.2, 14.82], [-0.0, 4.79, 14.82], [6.22, 1.2, 14.82], [4.15, 4.79, 14.82], [4.15, 2.39, 15.67], [2.07, 5.98, 15.67], [-0.0, 2.39, 15.67], [-2.07, 5.98, 15.67], [4.15, 2.39, 18.21], [2.07, 5.98, 18.21], [-0.0, 2.39, 18.21], [-2.07, 5.98, 18.21], [-2.07, 3.59, 19.05], [-0.0, 0.0, 19.05], [2.07, 3.59, 19.05], [4.15, 0.0, 19.05], [-2.07, 3.59, 21.59], [-0.0, 0.0, 21.59], [2.07, 3.59, 21.59], [4.15, 0.0, 21.59], [0.0, 4.79, 22.44], [2.07, 1.2, 22.44], [4.15, 4.79, 22.44], [6.22, 1.2, 22.44], [0.01, 4.78, 24.98], [2.09, 1.19, 24.95], [4.15, 4.78, 24.95], [6.24, 1.19, 24.95], [2.1, 5.99, 25.86], [4.17, 2.38, 25.75], [-2.08, 5.99, 25.86], [0.03, 2.37, 25.86], [2.27, 6.09, 28.37], [4.18, 2.39, 28.3], [-2.23, 6.07, 28.37], [0.04, 2.2, 28.37], [-1.91, 3.66, 28.6], [0.02, 7.02, 28.59], [1.99, 3.67, 28.6], [3.21, 5.92, 53.41], [3.8, 4.21, 51.84], [3.21, 5.92, 50.28], [0.26, 0.12, 47.24], [5.0, 5.59, 45.68], [0.26, 0.12, 44.11], [5.0, 5.59, 40.98], [3.22, 5.93, 39.41], [5.0, 5.59, 37.84], [3.21, 5.93, 34.81], [3.8, 4.22, 33.24], [3.22, 5.94, 31.68], [0.25, 4.9, 53.41], [0.84, 3.19, 51.84], [0.25, 4.9, 50.28], [1.45, 6.27, 47.24], [2.04, 4.56, 45.68], [1.44, 6.27, 44.11], [2.04, 4.56, 40.98], [0.26, 4.9, 39.41], [2.04, 4.56, 37.84], [0.25, 4.91, 34.81], [0.83, 3.19, 33.25], [0.25, 4.9, 31.67], [2.62, 2.85, 53.41], [3.21, 1.14, 51.84], [2.62, 2.85, 50.28], [3.81, 4.22, 47.24], [4.41, 2.51, 45.68], [3.81, 4.22, 44.11], [4.41, 2.51, 40.98], [2.63, 2.85, 39.41], [4.41, 2.51, 37.84], [2.62, 2.85, 34.81], [3.21, 1.14, 33.25], [2.61, 2.86, 31.68], [5.58, 3.87, 53.41], [6.17, 2.16, 51.84], [5.58, 3.87, 50.28], [-1.51, 5.25, 47.24], [-0.92, 3.54, 45.68], [-1.52, 5.25, 44.11], [-0.92, 3.54, 40.98], [5.59, 3.88, 39.41], [-0.92, 3.54, 37.84], [5.58, 3.88, 34.81], [6.17, 2.16, 33.25], [5.59, 3.88, 31.67], [-0.34, 1.82, 53.41], [0.25, 0.11, 51.84], [-0.34, 1.82, 50.28], [0.85, 3.19, 47.24], [1.45, 1.48, 45.68], [0.85, 3.19, 44.11], [1.45, 1.49, 40.98], [-0.33, 1.83, 39.41], [1.44, 1.48, 37.84], [-0.35, 1.83, 34.82], [0.25, 0.11, 33.26], [-0.34, 1.81, 31.69], [-2.12, 6.95, 53.41], [-1.52, 5.24, 51.84], [-2.12, 6.95, 50.28], [3.22, 1.14, 47.24], [-0.33, 6.61, 45.68], [3.22, 1.14, 44.11], [-0.33, 6.61, 40.98], [-2.11, 6.96, 39.41], [-0.33, 6.61, 37.84], [-2.11, 6.95, 34.82], [-1.53, 5.25, 33.24], [-2.13, 6.96, 31.68], [4.99, 0.8, 53.41], [1.44, 6.27, 51.84], [4.99, 0.8, 50.28], [6.18, 2.17, 47.24], [6.78, 0.46, 45.68], [6.18, 2.17, 44.11], [6.78, 0.46, 40.98], [5.0, 0.8, 39.41], [6.77, 0.46, 37.84], [4.98, 0.8, 34.81], [1.44, 6.27, 33.24], [4.99, 0.79, 31.68]], "relaxed_positions_A": [[2.06, 1.18, 7.07], [2.07, 5.98, 7.89], [4.05, 2.34, 8.04], [-2.07, 6.07, 8.06], [0.08, 2.34, 8.06], [3.98, 7.07, 9.0], [6.21, 3.57, 8.69], [0.17, 7.08, 9.0], [2.07, 3.78, 8.99], [4.14, 7.18, 11.51], [6.22, 3.59, 11.3], [0.0, 7.18, 11.5], [2.07, 3.6, 11.5], [2.07, 1.2, 12.28], [0.0, 4.79, 12.28], [6.22, 1.2, 12.28], [4.15, 4.79, 12.28], [2.07, 1.2, 14.82], [0.0, 4.79, 14.82], [6.22, 1.2, 14.82], [4.15, 4.79, 14.82], [4.15, 2.39, 15.67], [2.07, 5.98, 15.67], [0.0, 2.39, 15.67], [-2.07, 5.98, 15.67], [4.15, 2.39, 18.21], [2.07, 5.98, 18.21], [0.0, 2.39, 18.21], [-2.07, 5.98, 18.21], [-2.07, 3.59, 19.05], [0.0, 0.0, 19.05], [2.07, 3.59, 19.05], [4.15, 0.0, 19.05], [-2.07, 3.59, 21.59], [0.0, 0.0, 21.59], [2.07, 3.59, 21.59], [4.15, 0.0, 21.59], [0.0, 4.79, 22.44], [2.07, 1.2, 22.44], [4.15, 4.79, 22.44], [6.22, 1.2, 22.44], [0.01, 4.79, 25.0], [2.09, 1.19, 24.96], [4.15, 4.79, 24.97], [6.24, 1.2, 24.96], [2.1, 6.0, 25.85], [4.17, 2.39, 25.75], [-2.09, 5.99, 25.85], [0.03, 2.38, 25.84], [2.26, 6.09, 28.39], [4.18, 2.39, 28.33], [-2.25, 6.08, 28.39], [0.04, 2.2, 28.38], [-1.92, 3.66, 28.6], [0.01, 7.02, 28.58], [1.98, 3.67, 28.59], [3.2, 5.93, 53.49], [3.79, 4.22, 51.93], [3.2, 5.93, 50.36], [0.25, 0.12, 47.33], [4.99, 5.59, 45.76], [0.25, 0.12, 44.19], [4.99, 5.59, 41.06], [3.21, 5.93, 39.49], [4.99, 5.59, 37.93], [3.21, 5.92, 34.82], [3.8, 4.22, 33.24], [3.22, 5.93, 31.67], [0.24, 4.9, 53.49], [0.83, 3.19, 51.93], [0.24, 4.9, 50.36], [1.44, 6.27, 47.33], [2.03, 4.56, 45.76], [1.43, 6.27, 44.19], [2.03, 4.56, 41.06], [0.25, 4.91, 39.49], [2.03, 4.56, 37.93], [0.25, 4.9, 34.81], [0.83, 3.19, 33.25], [0.25, 4.9, 31.66], [2.61, 2.85, 53.49], [3.2, 1.14, 51.93], [2.61, 2.85, 50.36], [3.8, 4.22, 47.33], [4.4, 2.51, 45.76], [3.8, 4.22, 44.19], [4.4, 2.51, 41.06], [2.62, 2.85, 39.49], [4.39, 2.51, 37.93], [2.61, 2.85, 34.81], [3.21, 1.14, 33.24], [2.6, 2.86, 31.67], [5.57, 3.88, 53.49], [6.16, 2.16, 51.93], [5.57, 3.88, 50.36], [-1.53, 5.25, 47.33], [-0.93, 3.54, 45.76], [-1.53, 5.25, 44.19], [-0.93, 3.54, 41.06], [5.58, 3.88, 39.49], [-0.93, 3.54, 37.93], [5.58, 3.88, 34.8], [6.17, 2.16, 33.24], [5.58, 3.88, 31.67], [-0.35, 1.82, 53.49], [0.24, 0.11, 51.93], [-0.35, 1.82, 50.36], [0.84, 3.2, 47.33], [1.43, 1.49, 45.76], [0.84, 3.2, 44.19], [1.44, 1.49, 41.06], [-0.34, 1.83, 39.49], [1.43, 1.49, 37.93], [-0.35, 1.83, 34.82], [0.25, 0.12, 33.26], [-0.35, 1.82, 31.68], [-2.13, 6.95, 53.49], [-1.54, 5.24, 51.93], [-2.13, 6.95, 50.36], [3.21, 1.15, 47.33], [-0.34, 6.62, 45.76], [3.21, 1.14, 44.19], [-0.34, 6.62, 41.06], [-2.12, 6.96, 39.49], [-0.34, 6.61, 37.93], [-2.12, 6.95, 34.82], [-1.53, 5.25, 33.24], [-2.13, 6.96, 31.68], [4.98, 0.8, 53.49], [1.43, 6.27, 51.93], [4.98, 0.8, 50.36], [6.17, 2.17, 47.33], [6.76, 0.46, 45.76], [6.17, 2.17, 44.19], [6.76, 0.46, 41.06], [4.99, 0.8, 39.49], [6.76, 0.46, 37.93], [4.98, 0.8, 34.81], [1.44, 6.27, 33.24], [4.98, 0.79, 31.67]], "largest_force_eV_per_A": 0.036}, "notes_on_the_results": {"warnings": ["CdS's bare levels, and so the dipole, are those of its partly filled plane, and may be far from a real surface's. So may the line-up, where the crystals hardly bond."]}, "run_times": ["structure search with the learned potential PET-MAD and D3 (140 atoms): 223 s on 16 vCPUs (AMD EPYC).", "r²SCAN+rVV10 potentials and edges of a bulk crystal in our DFT code, 2 runs (2 to 3 atoms): 9 to 13 s each on 16 vCPUs (AMD EPYC, Intel Xeon).", "HSE06 band edges of a bulk crystal in our DFT code, 2 runs (2 to 3 atoms): 7 to 17 s each on 16 vCPUs (AMD EPYC, Intel Xeon).", "r²SCAN+rVV10 relaxation of a slab in our DFT code, 6 runs (56 to 140 atoms): 28 to 604 s each on 16 vCPUs (AMD EPYC).", "r²SCAN+rVV10 single point of a slab in our DFT code, 5 runs (56 to 140 atoms): 65 to 313 s each on 16 vCPUs (AMD EPYC)."]}